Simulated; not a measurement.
{"series": "Single impacts of H on amorphous SiO₂ with 4.1 Si–CH₃ per nm², along the normal, aimed at a point 0.1 Å from the highest Si atom", "what_changes": "the impact's energy", "about": "These values are gathered from the members' own records, and the series may have further members that aren't given here. A pair of members is compared in the methods that have both. The methods disagree on it if two put it in opposite orders, each by more than any stated margin, and it's otherwise too close to tell if one is within that margin. Signs are counted likewise. A percentage is null where the mean size is within the margin. Agreement between methods doesn't show that they're right.", "quantities": [{"quantity": "the share of its energy that the projectile takes away, in %", "methods_and_checks": ["Each value is from one trajectory of a neutral atom into a slab at rest, by Born–Oppenheimer dynamics in VASP in the functional that is named. It hasn't been checked against measurements. The periodic cells are small, which can change what leaves and the damage. Such cells were tested against much larger ones with Ar, on a learned potential. Where either cell lost an atom off its top, both lost as many in about 70%. The counts of broken bonds differed by 28% of their mean. Bonds are judged by distance."], "members": [{"member": "5 eV", "note": "In r²SCAN: The H is reflected, and keeps 4.45 eV (89.0% of its energy). Nothing else leaves within 83 fs. No bond is left broken or new.", "r²SCAN": 89.0}, {"member": "25 eV", "note": "In r²SCAN: The H is reflected, and keeps 22.07 eV (88.3% of its energy). Nothing else leaves within 82 fs. No bond is left broken or new. Its own record lists a doubt.", "r²SCAN": 88.3}]}, {"quantity": "the projectile's greatest depth beneath the host's highest atom, in Å", "methods_and_checks": ["Each value is from one trajectory of a neutral atom into a slab at rest, by Born–Oppenheimer dynamics in VASP in the functional that is named. It hasn't been checked against measurements."], "members": [{"member": "5 eV", "r²SCAN": -0.66}, {"member": "25 eV", "note": "Its own record lists a doubt.", "r²SCAN": -0.25}]}, {"quantity": "the greatest kinetic energy of any of the slab's atoms, in eV", "methods_and_checks": ["Each value is from one trajectory of a neutral atom into a slab at rest, by Born–Oppenheimer dynamics in VASP in the functional that is named. It hasn't been checked against measurements."], "members": [{"member": "5 eV", "r²SCAN": 0.16}, {"member": "25 eV", "note": "Its own record lists a doubt.", "r²SCAN": 2.59}]}, {"quantity": "the potential energy at the step with the greatest force on the projectile, in eV", "methods_and_checks": ["Single points in VASP on structures from one r²SCAN trajectory for each member, counted from the slab at rest and the projectile far away. All the methods share those structures, and what an impact leaves is partly chance, so their agreement doesn't make a jump between members a trend. No such energy has been checked against a measurement."], "members": [{"member": "5 eV", "r²SCAN": 3.99, "r²SCAN+rVV10": 3.97, "PBEsol": 3.81, "RPBE": 4.17}, {"member": "25 eV", "note": "Its own record lists a doubt.", "r²SCAN": 23.45, "r²SCAN+rVV10": 23.43, "PBEsol": 23.27, "RPBE": 23.65}], "agreement": {"margin": 0.2, "all methods": {"on_each_member's_sign": {"agree": 2, "disagree": 0}, "on_each_pair's_order": {"agree": 1, "disagree": 0}}, "r²SCAN+rVV10 against r²SCAN": {"on_each_member's_sign": {"agree": 2, "disagree": 0}, "on_each_pair's_order": {"agree": 1, "disagree": 0}, "mean_difference": -0.02, "mean_absolute_difference_as_percent_of_the_mean_size": 0.1, "mean_absolute_difference_in_changes_between_members_as_percent_of_their_mean_size": 0.0}, "PBEsol against r²SCAN": {"on_each_member's_sign": {"agree": 2, "disagree": 0}, "on_each_pair's_order": {"agree": 1, "disagree": 0}, "mean_difference": -0.18, "mean_absolute_difference_as_percent_of_the_mean_size": 1.3, "mean_absolute_difference_in_changes_between_members_as_percent_of_their_mean_size": 0.0}, "RPBE against r²SCAN": {"on_each_member's_sign": {"agree": 2, "disagree": 0}, "on_each_pair's_order": {"agree": 1, "disagree": 0}, "mean_difference": 0.19, "mean_absolute_difference_as_percent_of_the_mean_size": 1.4, "mean_absolute_difference_in_changes_between_members_as_percent_of_their_mean_size": 0.1}}}]}